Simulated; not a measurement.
{"formula": "SrTiNi2", "space_group": "P4/mmm", "property": "plasma frequency and Fermi velocity", "method": {"name": "r²SCAN", "program": "The DFT code and BoltzTraP2 26.3.1", "known_error": "In our tests on 28 metals, its plasma frequencies missed the measured ones by 13% in the median and were mostly too high, most of all in the magnets Fe and FeSn, at 1.7 and 2.6 times the measured."}, "notes": ["BoltzTraP2 interpolated the bands from 270 irreducible k-points. The sums over the Fermi surface are at 300 K, without spin–orbit coupling. The plasma frequency is Drude's, unscreened. All electrons are taken to have one mean free path λ, which isn't calculated. Correlations that make electrons heavier are left out."], "values": {"plasma_frequency_eV": 3.81, "rms_fermi_velocity_1e5_m_per_s": 3.84, "resistivity_times_mean_free_path_1e-16_ohm_m2": 14.1, "lowest_plasma_frequency_eV": 2.49, "highest_plasma_frequency_eV": 4.32, "resistivity_times_mean_free_path_along_best_axis_1e-16_ohm_m2": 11.8, "resistivity_times_mean_free_path_along_worst_axis_1e-16_ohm_m2": 23.0}, "structure": {"cell": {"a": 3.15, "c": 7.092}, "sites": [["Sr", "1a", 0, 0, 0], ["Ti", "1b", 0, 0, 0.5], ["Ni", "2h", 0.5, 0.5, 0.3253]], "relaxed_in": "r²SCAN", "starting_structure": "a guess, made by putting other elements into a structure that a learned potential had relaxed, and scaling its cell"}, "ground_state": {"method": "r²SCAN", "program": "dft", "energy_above_hull_meV_per_atom": 276, "magnetic_order": "none"}, "notes_on_the_results": {"notes": ["The plasma frequency is 4.32 eV in the ab plane and 2.49 along c, with a root mean square of 3.81. On their own k-mesh, these sums have 0.66 states per eV and atom at the Fermi level.", "The resistivity times λ is 11.8 × 10⁻¹⁶ Ω m² in the ab plane and 23.0 along c, with a harmonic mean of 14.1."]}, "run_times": {"this_property": ["r²SCAN single point with band energies, 3 runs (4 atoms, 600 k-points): from 10 s (bands at 115 k-points) to 12 s (bands at 270 k-points) on 4 vCPUs (AMD EPYC), summing to 33 s.", "BoltzTraP2, band interpolation and Boltzmann transport, 2 runs (4 atoms, 5 bands): 6 s (115 irreducible k-points) and 6 s (270 irreducible k-points) on 4 vCPUs (AMD EPYC).", "Together these used 3.0 vCPU-minutes."]}}